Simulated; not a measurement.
{"property": "nucleation of a metal on a surface: a small cluster, flat against heaped", "metal": "Mn", "atoms": 4, "substrate": "a free monolayer of MoS₂, with one top S in 16 missing", "series": ["Mn clusters on a free monolayer of MoS₂, with one top S in 16 missing, by the number of atoms", "Clusters of 4 atoms on a free monolayer of MoS₂, with one top S in 16 missing, by the metal", "Clusters of 4 Mn atoms, by the substrate"], "slab": "The sheet has the bulk crystal's lattice, and one atom is held so that it can't drift. Its cell has 47 atoms.", "method": "Plane-wave PAW DFT, with a dipole correction, a 2×2 k-mesh and 0.03 eV of Gaussian smearing, from which the energies are extrapolated to none. r²SCAN+rVV10 (cutoff 510 eV) chose the structures. PBEsol (420 eV) and rev-vdW-DF2 (420 eV) relaxed those again wherever they give a value, with no wider search. All are on r²SCAN+rVV10's lattice. HSE06+D3(BJ) (420 eV) gives single points on r²SCAN+rVV10's structures. In the DFT code each final energy had a search for lower electronic states with collinear spins, which doesn't try every magnetic order. There is no spin–orbit, zero-point or thermal term, and no vibrations were calculated. The free atom is in each method's lowest state, which needn't be the real atom's.", "search": "The learned potentials PET-MAD-S v1.6.0 and PET-OMat-S v1.0.0 (with D3) and a third one relaxed 470 random, grown and altered starts, and any that split or came within 4.3 Å of its periodic image was dropped. r²SCAN+rVV10 at 450 eV on a 1×1 k-mesh shifted off Γ began to relax 20 of their low structures, and went on with 8, of which 3 had the full settings. A potential also chose some of the relaxations' steps, but every structure here ends on DFT's own forces (at most 0.06 eV/Å, or 0.08 in the other relaxed methods).", "definitions": "A cluster is heaped if an atom sits on top of others, or stands over 1.2 Å above one and clearly further from the slab, so an upright one counts. Any other is called flat, and can be tilted, puckered or even three-dimensional. Either may be a saddle. One under which a bond of the slab has parted counts apart, as reacted. Reactions, alloying and defects weren't searched for. But for their difference, the energies are of the lower of flat and heaped, and a positive binding is a gain.", "known_errors": "This method missed our own marks against measurements. In r²SCAN+rVV10, dimers' binding on metals had a median error of 47% (0.09 eV; always guessing the measured median gives 34%), too strong in 6 of 14, with the right sign in 10 of 11 changes over 0.1 eV. Lone atoms' binding, nearly all on metals, had a median error of 26% (0.53 eV; always guessing the measured median gives 15%), too strong in 21 of 26, with the right sign in 48 of 62 changes over 0.1 eV. Whether the flat cluster of six is the lower gave the observed wetting in 50 of 59 pairs, and wrongly said 'wets' in 9 and 'does not wet' in 0, while guessing that metals alone are wetted gets 50. No nitride, silica or passivated face was among these. A search of twice the effort from another seed, on 25 random pairs of this sort, ended over 0.1 eV lower for 8 of 129 structures and as much higher for 1 (by at most 1.2 eV, or 11% of that one's binding against free atoms). It found 6 forms that the first hadn't, and missed 3. With a denser mesh (and a metal one layer thicker) or a wider sheet, the binding per atom of 12 clusters of four against free atoms moved by at most 0.09 eV (2%). Heaped less flat moved by at most 0.11 eV (10% of its mean size), but for one case whose new search missed the lowest heap, by 2.0 eV.", "doubts": ["The lone adatom sits in the cell's one vacancy, so a binding against lone adatoms or smaller clusters sets one cluster on one vacancy against parts that each have their own. It's far weaker than the binding of an atom that arrives over the perfect sheet, and a negative value doesn't mean that the atoms repel.", "Some of these results are doubtful; see the notes after them."], "note": "Its flat form's atoms differ in height by 1.3 Å, so that form isn't a level layer.", "energies_eV": {"heaped less flat, for the whole cluster (positive if flat is lower)": {"r²SCAN+rVV10": 0.09, "PBEsol": -0.53, "rev-vdW-DF2": -0.66, "HSE06+D3(BJ)": 1.14}, "binding per atom, against lone adatoms": {"r²SCAN+rVV10": -1.09, "PBEsol": -0.73, "rev-vdW-DF2": -0.81, "HSE06+D3(BJ)": -1.42}, "binding of the last atom, against a lone adatom": {"r²SCAN+rVV10": -1.32, "PBEsol": -0.41, "rev-vdW-DF2": -0.58}, "binding per atom, against free atoms": {"r²SCAN+rVV10": 2.38, "PBEsol": 3.1, "rev-vdW-DF2": 2.57, "HSE06+D3(BJ)": 2.13}, "binding against two clusters, of 2 and 2 atoms": {"r²SCAN+rVV10": -1.01, "PBEsol": 0.73, "rev-vdW-DF2": 0.29, "HSE06+D3(BJ)": -1.87}}, "agreement_on_the_sign": {"heaped less flat, for the whole cluster (positive if flat is lower)": "the methods disagree", "binding per atom, against lone adatoms": "all 4 methods agree"}, "changes_of_form": ["The methods' values for the flat cluster are of unlike magnetic states, whose atoms' moments sum to 0.3 μB in r²SCAN+rVV10, 7.4 μB in PBEsol, 0.2 μB in rev-vdW-DF2 and 0.2 μB in HSE06+D3(BJ)."], "structures_in_r²SCAN+rVV10": {"surface_cell_ang": [[12.69, 0.0], [-6.35, 10.99]], "flat": {"shape": "three-dimensional", "raised_atoms": 0, "distances_between_neighbours_ang": [2.51, 2.52, 2.68, 2.68, 3.07], "each_atom's_nearest_in_the_slab_ang": ["S 2.41, S 2.52", "Mo 2.55, S 2.76, S 2.76, Mo 2.81, Mo 2.81", "S 2.41, S 2.52", "S 2.40, S 2.40, S 2.74"], "heights_over_the_clean_slab's_highest_atom_but_H_ang": [1.63, 0.29, 1.63, 1.58], "largest_move_of_a_slab_atom_but_H_ang": 0.2, "bader_charge_e": 2.03, "atoms'_Hirshfeld_moments_muB": [4.4, -4.0, 4.4, -4.4], "moment_of_the_cell_muB": 0.0, "highest_filled_and_lowest_empty_level_on_the_mesh_from_the_vacuum_eV": [-4.03, -3.6], "binding_within_the_cluster_lifted_off_and_frozen_eV": 3.25, "binding_of_that_frozen_cluster_to_the_slab_eV": 6.26, "distance_to_its_periodic_image_ang": 9.6, "atoms_from_its_middle_ang": ["Mn -1.54 -0.18 0.35", "Mn 0.00 -1.65 -1.00", "Mn 1.54 -0.18 0.35", "Mn 0.00 2.01 0.30"], "nearest_slab_atoms_ang": ["S 1.64 1.50 -1.37", "S -1.64 1.50 -1.37", "S -3.13 -1.25 -1.29", "S 3.13 -1.25 -1.29", "Mo 0.00 -3.13 -3.07", "S 0.00 4.24 -1.29", "S 1.53 -3.92 -1.38", "S -1.53 -3.92 -1.38", "Mo 1.59 -0.35 -2.91", "Mo -1.59 -0.35 -2.91", "Mo 0.00 2.44 -2.91"]}, "heaped": {"shape": "three-dimensional", "raised_atoms": 1, "distances_between_neighbours_ang": [2.39, 2.4, 2.42, 2.49, 2.51, 2.93], "each_atom's_nearest_in_the_slab_ang": ["S 4.02", "S 2.27, S 2.29", "S 2.33, S 2.33", "S 2.29, S 2.29"], "heights_over_the_clean_slab's_highest_atom_but_H_ang": [2.95, 0.75, 0.76, 0.78], "largest_move_of_a_slab_atom_but_H_ang": 0.2, "bader_charge_e": 1.57, "atoms'_Hirshfeld_moments_muB": [4.8, -3.1, 3.8, -3.2], "moment_of_the_cell_muB": 2.0, "highest_filled_and_lowest_empty_level_on_the_mesh_from_the_vacuum_eV": [-4.15, -3.74], "binding_within_the_cluster_lifted_off_and_frozen_eV": 3.39, "binding_of_that_frozen_cluster_to_the_slab_eV": 6.03, "distance_to_its_periodic_image_ang": 10.3, "atoms_from_its_middle_ang": ["Mn 0.35 0.24 1.64", "Mn -0.13 1.31 -0.56", "Mn -1.31 -0.77 -0.55", "Mn 1.09 -0.78 -0.53"], "nearest_slab_atoms_ang": ["S -1.77 2.70 -1.31", "S 1.47 -2.90 -1.31", "S 1.51 2.71 -1.32", "S 3.12 -0.07 -1.32", "S -3.39 -0.08 -1.33", "S -1.75 -2.91 -1.33", "Mo 1.49 0.85 -2.87", "Mo -0.14 -1.98 -2.88", "Mo -1.78 0.85 -2.89", "Mo -0.14 3.58 -2.91", "Mo 3.05 -1.93 -2.91", "Mo -3.33 -1.93 -2.92"]}}, "states_in_HSE06+D3(BJ)": {"flat": {"moment_of_the_cell_muB": 0.0, "highest_filled_and_lowest_empty_level_on_the_mesh_from_the_vacuum_eV": [-4.06, -3.21]}, "heaped": {"moment_of_the_cell_muB": 2.0, "highest_filled_and_lowest_empty_level_on_the_mesh_from_the_vacuum_eV": [-4.27, -3.48]}, "clean slab": {"band_edges_from_the_vacuum_on_a_3x3_mesh_through_Gamma_eV": [-6.25, -4.62]}, "D3's_part_of_heaped_less_flat_which_can_jump_with_coordination_eV": 0.44}, "lone_adatom": {"binding_against_the_free_atom_eV": {"r²SCAN+rVV10": 3.46, "PBEsol": 3.83, "rev-vdW-DF2": 3.38, "HSE06+D3(BJ)": 3.55}, "in_r²SCAN+rVV10": {"each_atom's_nearest_in_the_slab_ang": ["Mo 2.65, Mo 2.65, Mo 2.66"], "heights_over_the_clean_slab's_highest_atom_but_H_ang": [0.27], "largest_move_of_a_slab_atom_but_H_ang": 0.1, "bader_charge_e": 0.67, "atoms'_Hirshfeld_moments_muB": [4.1], "moment_of_the_cell_muB": 3.0, "highest_filled_and_lowest_empty_level_on_the_mesh_from_the_vacuum_eV": [-5.57, -4.26]}}, "free_atom's_unpaired_electrons": {"r²SCAN+rVV10": 5.0, "PBEsol": 5.0, "rev-vdW-DF2": 5.0, "HSE06+D3(BJ)": 5.0}, "clean_slab_in_r²SCAN+rVV10": {"band_edges_from_the_vacuum_on_a_3x3_mesh_through_Gamma_eV": [-6.02, -4.85]}, "other_runs": "Those of the lone adatom, the clean slab and the other references are in this pair's record of two atoms, and each smaller cluster's in its own.", "notes_on_the_results": {"doubts": ["With 3 Mn a reacted structure lies lower in r²SCAN+rVV10, so the intact ones that the energies use are only metastable.", "The program questioned the state or energy of the flat cluster in HSE06+D3(BJ) (dispersion_reference_change)."]}, "run_times": ["relaxations with a learned potential, and not DFT, 5 runs (51 atoms): 1 to 12 s each on one shared H100.", "search for a cluster's structures on the learned potential PET-MAD-S v1.6.0 (51 atoms): 332 s on 8 vCPUs (AMD EPYC).", "search for a cluster's structures on the learned potential PET-OMat-S v1.0.0 (51 atoms): 166 s on 8 vCPUs (Intel Xeon).", "r²SCAN+rVV10 points of a first look at a cluster, in the DFT code, 8 runs (51 atoms): 12 to 15 s each on one H100.", "r²SCAN+rVV10 points of a first look at a cluster (first steps chosen on PET-MAD-S v1.6.0, corrected to them), in the DFT code, 8 runs (51 atoms): 21 to 35 s each on one H100.", "r²SCAN+rVV10 points of a first look at a cluster (first steps chosen on PET-OMat-S v1.0.0, corrected to them), in the DFT code, 4 runs (51 atoms): 18 to 29 s each on one H100.", "r²SCAN+rVV10 points that relax a cluster (first steps chosen on PET-OMat-S v1.0.0, corrected to them), in the DFT code, 4 runs (51 atoms): 25 to 32 s each on one H100.", "r²SCAN+rVV10 points that relax a cluster, in the DFT code, 3 runs (51 atoms): 12 to 19 s each on one H100.", "r²SCAN+rVV10 points that relax a cluster (first steps chosen on PET-MAD-S v1.6.0, corrected to them), in the DFT code (51 atoms): 30 s on one H100.", "r²SCAN+rVV10 points that relax a cluster, with the search for lower states (first steps chosen on PET-OMat-S v1.0.0, corrected to them), in the DFT code (51 atoms): 45 s on one H100.", "r²SCAN+rVV10 points that relax a cluster, with the search for lower states (first steps chosen on PET-MAD-S v1.6.0, corrected to them), in the DFT code (51 atoms): 60 s on one H100.", "r²SCAN+rVV10 points that relax a cluster, with the search for lower states, in the DFT code (51 atoms): 31 s on one H100.", "PBEsol points that relax a cluster, with the search for lower states (first steps chosen on PET-OMat-S v1.0.0, corrected to them), in the DFT code (51 atoms): 76 s on one H100.", "rev-vdW-DF2 points that relax a cluster, with the search for lower states (first steps chosen on PET-OMat-S v1.0.0, corrected to them), in the DFT code (51 atoms): 54 s on one H100.", "HSE06+D3(BJ) single point of a cluster on its slab, with the search for lower states, in the DFT code, 2 runs (51 atoms): 56 to 88 s each on one H100.", "r²SCAN+rVV10 single points of a cluster lifted off its slab, with the search for lower states, in the DFT code, 2 runs (4 atoms): 15 to 20 s each on one H100.", "PBEsol points that relax a cluster, with the search for lower states (first steps chosen on PET-MAD-S v1.6.0, corrected to them), in the DFT code (51 atoms): 49 s on one H100.", "rev-vdW-DF2 points that relax a cluster, with the search for lower states (first steps chosen on PET-MAD-S v1.6.0, corrected to them), in the DFT code (51 atoms): 41 s on one H100."]}